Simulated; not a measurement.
{"material": "R-3c PrAlO₃(11-20) on R3m GeTe(11-20)", "family": "junctions of semiconductors and insulators", "design": {"substrate": "GeTe", "film": "PrAlO3", "fit": 1}, "method": "One abrupt interface between two stoichiometric slabs in vacuum, at 0 K, with the film strained to the substrate. Indices are on the axes of each space group's standard setting. Each crystal was relaxed beforehand in r²SCAN+rVV10 in VASP. The learned potential PET-MAD ranked its faces and endings, and with D3 chose the arrangement, and but for magnetic metals and some other magnets set the film's thinning and inner displacements and each slab's far face, which DFT holds as they are. r²SCAN+rVV10 in our DFT code (PAW, 480 eV, dipole correction) relaxed up to 6 Å on each side of the interface, and the same atoms of each slab alone, for up to three pairs of endings. The values are those of the pair with the highest work of separation less the cost of its two cuts, which is the potential's less what the bare slabs gain in DFT. Band edges are those of the unstrained bulk crystals in HSE06, plus any spin–orbit shift, lined up by the atoms' potentials in each slab's middle, and followed to the interface along any field there. The spin–orbit shifts of GeTe are HSE06's own, on that build. They're how far the whole zone's edges move, against the mean potential, when the coupling is turned on. The spin–orbit shifts of PrAlO₃ are from r²SCAN in VASP.", "check_against_measurements": {"summary": "The valence offsets were compared with published measurements on 103 pairs, whatever face was measured, and the conduction offsets on 40, many of them derived from measured gaps. They were 0.91 and 0.93 eV off (root mean square). Half of the valence offsets were within 0.38 eV, but 19 missed by over 1 eV, and the worst by 3.9 eV. Sorted afterwards, those with a face that is said to be made neutral by a partly filled plane, or with a warning of a field, did no better than predicting no change, and those with a gap of over 6 eV were about 1.2 eV off. The work and the dipole are unchecked. About a fifth of the library was added after this comparison: most of its magnets, ordered alloys and semimetals, every crystal of over 24 atoms, and those with Pr, Nd or a noble gas.", "properties": {"valence offset": {"bar": "missed, with a mean error in a change of 0.92 eV, against a bar of 0.35 and 1.76 for predicting no change", "least_change_taken_as_resolved": "0.95 eV"}, "conduction offset": {"bar": "missed, with a mean error in a change of 0.70 eV, against a bar of 0.35 and 1.42 for predicting no change", "least_change_taken_as_resolved": "0.95 eV"}}}, "known_limit": "Our DFT code often warns that a k-mesh, which is shifted off Γ, lacks the crystal's symmetry. For 107 bulk crystals with that warning, the HSE06 gaps were within 0.1 eV of VASP's. Its effect on the slabs is untested.", "warnings": ["The 4f electrons of Pr are held in the core, as for a trivalent atom, by pslibrary's PAW files with an added f projector that was set by agreement with VASP.", "In real PrAlO₃, 4f levels can lie inside this gap, which may then be narrower by over 1 eV, with a higher valence edge, and neither code has them.", "Nothing tests how far the two crystals would react in time, or whether this interface could be grown. Other faces, endings or oxygen contents can give very different values."], "caution": "Some of these results are doubtful; see the notes after them.", "substrate": {"formula": "GeTe", "space_group": "R3m", "lattice_lengths_A": [4.177, 4.177, 10.751], "face": "(11-20)", "cells_in_the_ending": 1, "outer_planes_before_relaxing": "GeTe, GeTe at 2.1 Å", "on_the_relaxed_bare_face": "each element's outermost atom lies at a depth of 0.0 Å for Te and 0.2 Å for Ge", "hse06_gap_eV": 0.6, "r2scan_rvv10_gap_without_spin_orbit_coupling_eV": 0.55, "spin_orbit_coupling_included": true, "bare_ionisation_energy_eV": 4.65, "bare_electron_affinity_eV": 4.05}, "film": {"formula": "PrAlO3", "space_group": "R-3c", "lattice_lengths_A": [5.335, 5.335, 12.949], "face": "(11-20)", "cells_in_the_ending": 1, "outer_planes_before_relaxing": "O₂, Pr₂Al₂O at 1.2 Å, O at 1.4 Å, O₄ at 2.6 Å (the cut goes through a plane of O₄, and leaves it partly filled, with O₂)", "on_the_relaxed_bare_face": "each element's outermost atom lies at a depth of 0.0 Å for O, 0.9 Å for Pr and 1.1 Å for Al", "note": "The lattice lengths are the unstrained crystal's, and the bare levels the strained film's.", "hse06_gap_eV": 5.44, "r2scan_rvv10_gap_without_spin_orbit_coupling_eV": 4.48, "spin_orbit_coupling_included": true, "bare_ionisation_energy_eV": 7.85, "bare_electron_affinity_eV": 2.41}, "fit": "2 cells of PrAlO₃(11-20) on 3 of GeTe(11-20), with [2-201] along [1-102], in 77.8 Å² and 206 atoms; the film is strained by +0.9% and −3.3% in the plane and +0.5% along its normal", "values": {"valence_offset_eV": -3.72, "conduction_offset_eV": 1.12, "work_of_separation_J_per_m2": 0.61, "shortest_distance_across_A": 2.01, "interface_dipole_eV": -0.52, "alignment": "straddling (type I), with the lower conduction edge in GeTe and the higher valence edge in GeTe"}, "standard_errors": {}, "definitions": {"valence_offset_eV": "The film's valence edge less the substrate's.", "conduction_offset_eV": "The film's conduction edge less the substrate's.", "work_of_separation_J_per_m2": "The energy to part the interface into two relaxed slabs, with the film still strained.", "shortest_distance_across_A": "The shortest distance between an atom of the substrate and one of the film.", "interface_dipole_eV": "How far joining raises the film's levels against the substrate's, from where a common vacuum level puts them."}, "search": ["the learned potential PET-MAD, with D3's dispersion, relaxed 30 placings of 2 pairs of endings, and has a work of separation of 0.68 J/m² for this one", "GeTe ends, before relaxing and in one cell of its face, in GeTe, GeTe at 2.1 Å", "PrAlO₃ ends, before relaxing and in one cell of its face, in O₂, Pr₂Al₂O at 1.2 Å, O at 1.4 Å, O₄ at 2.6 Å (the cut goes through a plane of O₄, and leaves it partly filled, with O₂)", "the potential has no spin, and was given La in place of Pr"], "other_endings": ["in the same DFT with PrAlO₃ ending in O₂, Pr₂Al₂O at 1.4 Å, O at 1.7 Å, O₄ at 2.8 Å (the cut goes through a plane of O₄, and leaves it partly filled, with O₂), which ranks 0.18 J/m² behind: valence offset −3.69 eV, conduction offset +1.15 eV, dipole −0.62 eV and work of separation 0.57 J/m², with a bare ionisation energy of 7.73 eV for PrAlO₃ and O–Ge nearest across (its joined cell's furthest atom, of Te, moved 0.63 Å)"], "bonding": "shortest distance across 2.01 Å (O–Ge, the film's atom first); contacts within 1.17 times their covalent radii and 0.7 Å of both atoms' shortest: O–Ge 2.6 per nm² at 2.01–2.03 Å, Pr–Te 5.1 per nm² at 3.30–3.72 Å, Pr–Ge 1.3 per nm² at 3.62 Å", "structure": {"cell_A": [[4.6, 6.002, 0.0], [-8.358, 6.002, 0.0], [0.0, 0.0, 56.0]], "symbols": "Ge Te Ge Te Ge Te Ge Te Ge Te Ge Te Ge Te Ge Te Ge Te Ge Te Ge Te Ge Te Ge Te Ge Te Ge Te Ge Te Ge Te Ge Te Ge Te Ge Te Ge Te Ge Te Ge Te Ge Te Ge Te Ge Te Ge Te Ge Te Ge Te Ge Te Ge Te Ge Te Ge Te O O O Pr Pr Al Al O O O O O O Pr Pr Al Al O O O O O O Pr Pr Al Al O O O O O O Pr Pr Al Al O O O O O O Pr Pr Al Al O O O O O O Pr Pr Al Al O O O O O O Pr Pr Al Al O O O O O O Pr Pr Al Al O O O O O O Pr Pr Al Al O O O O O O Pr Pr Al Al O O O O O O Pr Pr Al Al O O O O O O Pr Pr Al Al O O O O O O Pr Pr Al Al O O O O O O Pr Pr Al Al O O O", "substrate_atoms": 66, "positions_from_the_learned_potential_A": [[-4.34, 6.07, 7.67], [0.07, 8.76, 7.4], [-1.96, 8.94, 9.28], [-6.56, 5.78, 9.48], [-4.13, 6.08, 11.75], [0.1, 8.8, 11.67], [-1.76, 8.99, 13.73], [-6.51, 5.79, 13.73], [-4.06, 5.99, 15.82], [0.11, 8.8, 15.82], [-1.76, 8.99, 17.91], [-6.51, 5.79, 17.91], [-4.06, 5.99, 20.0], [0.11, 8.8, 20.0], [-1.76, 8.99, 22.09], [-6.51, 5.79, 22.09], [-4.09, 5.99, 24.18], [0.13, 8.81, 24.16], [-1.87, 8.92, 26.39], [-6.39, 5.85, 26.44], [-4.22, 6.19, 28.18], [0.12, 8.75, 28.29], [4.3, 6.07, 7.67], [-4.25, 8.76, 7.4], [2.08, 2.94, 9.28], [2.08, 5.78, 9.48], [-0.09, 0.08, 11.75], [-4.22, 8.8, 11.67], [2.28, 2.99, 13.73], [2.13, 5.79, 13.73], [4.58, 5.99, 15.82], [-4.21, 8.8, 15.82], [2.28, 2.99, 17.91], [2.13, 5.79, 17.91], [4.58, 5.99, 20.0], [-4.21, 8.8, 20.0], [2.28, 2.99, 22.09], [2.13, 5.79, 22.09], [-0.07, 0.08, 24.09], [-4.23, 8.79, 24.17], [2.15, 2.97, 26.2], [2.21, 5.81, 26.33], [-7.94, 6.35, 28.74], [-4.33, 8.94, 28.11], [-0.02, 6.07, 7.67], [-0.21, 2.76, 7.4], [-2.24, 2.94, 9.28], [-2.24, 5.78, 9.48], [0.19, 6.08, 11.75], [-0.18, 2.79, 11.67], [-2.04, 2.99, 13.73], [-2.19, 5.79, 13.73], [0.26, 5.99, 15.82], [-0.17, 2.79, 15.82], [-2.04, 2.99, 17.91], [-2.19, 5.79, 17.91], [0.26, 5.99, 20.0], [-0.17, 2.79, 20.0], [-2.04, 2.99, 22.09], [-2.19, 5.79, 22.09], [0.27, 6.04, 24.23], [-0.21, 2.81, 24.11], [-2.31, 2.92, 26.44], [-2.26, 5.79, 26.34], [0.5, 5.97, 28.44], [-0.32, 2.85, 28.43], [-5.03, 5.92, 48.59], [-4.27, 10.11, 48.6], [-2.56, 6.52, 47.71], [-4.65, 8.02, 47.68], [-6.95, 5.02, 47.62], [-1.27, 7.89, 47.46], [-3.85, 5.14, 47.46], [-4.86, 3.52, 47.48], [-6.71, 7.26, 46.44], [-2.59, 8.78, 46.43], [-4.71, 10.28, 45.96], [-4.59, 5.75, 45.95], [-6.95, 5.02, 45.0], [-4.86, 3.52, 44.84], [-2.56, 6.52, 44.83], [-5.81, 6.51, 44.85], [-3.49, 9.52, 44.85], [-4.65, 8.02, 44.69], [-2.3, 8.8, 43.61], [-7.0, 7.24, 43.61], [-4.93, 5.73, 43.37], [-4.37, 10.3, 43.37], [-2.56, 6.52, 42.37], [-4.65, 8.02, 42.14], [-6.95, 5.02, 42.15], [-1.41, 8.02, 42.14], [-3.71, 5.02, 42.14], [-4.86, 3.52, 41.92], [-6.72, 7.37, 40.86], [-2.58, 8.67, 40.86], [-4.66, 10.17, 40.75], [-4.63, 5.87, 40.75], [-6.95, 5.02, 39.69], [-4.86, 3.52, 39.46], [-2.56, 6.52, 39.47], [-5.8, 6.52, 39.46], [-3.5, 9.52, 39.46], [-4.65, 8.02, 39.24], [-2.33, 8.87, 38.18], [-6.97, 7.17, 38.18], [-4.87, 5.67, 38.07], [-4.42, 10.37, 38.07], [-2.56, 6.52, 37.01], [-4.65, 8.02, 36.78], [-6.95, 5.02, 36.79], [-1.41, 8.02, 36.78], [-3.71, 5.02, 36.78], [-4.86, 3.52, 36.56], [-6.7, 7.31, 35.53], [-2.63, 8.75, 35.58], [-4.69, 10.25, 35.31], [-4.62, 5.79, 35.32], [-6.96, 5.03, 34.17], [-4.84, 3.52, 34.12], [-2.57, 6.52, 34.12], [-5.8, 6.55, 34.07], [-3.51, 9.5, 34.11], [-4.66, 8.03, 33.95], [-2.27, 8.72, 33.04], [-7.0, 7.29, 32.9], [-4.88, 5.85, 32.51], [-4.42, 10.21, 32.47], [-2.55, 6.53, 31.54], [-4.62, 8.02, 31.27], [-2.33, 10.95, 31.41], [-1.49, 8.11, 31.54], [-3.61, 4.95, 31.53], [3.89, 6.51, 31.28], [-6.74, 7.05, 30.18], [-2.64, 8.91, 30.45], [-0.85, 2.92, 48.59], [-0.09, 7.11, 48.6], [1.62, 3.52, 47.71], [-0.47, 5.02, 47.68], [-2.77, 2.02, 47.62], [2.91, 4.89, 47.46], [0.33, 2.14, 47.46], [-0.68, 0.51, 47.48], [-2.53, 4.26, 46.44], [1.59, 5.78, 46.43], [-0.53, 7.28, 45.96], [-0.41, 2.75, 45.95], [-2.77, 2.02, 45.0], [-0.68, 0.52, 44.84], [1.62, 3.52, 44.83], [-1.63, 3.51, 44.85], [0.69, 6.52, 44.85], [-0.47, 5.02, 44.69], [1.88, 5.8, 43.61], [-2.82, 4.24, 43.61], [-0.75, 2.73, 43.37], [-0.19, 7.3, 43.37], [1.62, 3.52, 42.37], [-0.47, 5.02, 42.14], [-2.77, 2.02, 42.15], [2.77, 5.02, 42.14], [0.47, 2.02, 42.14], [-0.68, 0.52, 41.92], [-2.54, 4.37, 40.86], [1.6, 5.67, 40.86], [-0.48, 7.17, 40.75], [-0.46, 2.87, 40.75], [-2.77, 2.02, 39.69], [-0.68, 0.52, 39.46], [1.62, 3.52, 39.47], [-1.62, 3.52, 39.46], [0.68, 6.52, 39.46], [-0.47, 5.02, 39.24], [1.85, 5.87, 38.18], [-2.79, 4.17, 38.18], [-0.7, 2.67, 38.07], [-0.24, 7.37, 38.07], [1.62, 3.52, 37.01], [-0.47, 5.02, 36.78], [-2.77, 2.02, 36.79], [2.77, 5.02, 36.78], [0.47, 2.02, 36.78], [-0.68, 0.52, 36.56], [-2.5, 4.29, 35.57], [1.57, 5.72, 35.52], [-0.51, 7.24, 35.31], [-0.42, 2.79, 35.31], [-2.75, 2.0, 34.2], [-0.7, 0.52, 34.08], [1.62, 3.52, 34.07], [-1.61, 3.52, 34.09], [0.68, 6.5, 34.05], [-0.47, 5.01, 33.93], [1.86, 5.73, 32.88], [-2.82, 4.31, 33.01], [-0.72, 2.8, 32.46], [-0.18, 7.22, 32.46], [1.64, 3.5, 31.4], [-0.53, 4.98, 31.32], [-2.77, 2.08, 31.18], [2.66, 5.1, 31.42], [0.55, 1.93, 31.42], [-4.86, 3.55, 31.44], [-2.48, 4.2, 30.39], [1.56, 5.88, 30.11]], "relaxed_positions_A": [[-4.34, 6.07, 7.67], [0.07, 8.76, 7.4], [-1.96, 8.94, 9.28], [-6.56, 5.78, 9.48], [-4.13, 6.08, 11.75], [0.1, 8.8, 11.67], [-1.76, 8.99, 13.73], [-6.51, 5.79, 13.73], [-4.06, 5.99, 15.82], [0.11, 8.8, 15.82], [-1.76, 8.99, 17.91], [-6.51, 5.79, 17.91], [-4.06, 5.99, 20.0], [0.11, 8.8, 20.0], [-1.76, 8.99, 22.09], [-6.51, 5.79, 22.09], [-4.08, 6.0, 24.16], [0.12, 8.78, 24.17], [-1.87, 8.89, 26.36], [-6.39, 5.81, 26.38], [-4.24, 6.18, 28.18], [0.11, 8.67, 28.27], [4.3, 6.07, 7.67], [-4.25, 8.76, 7.4], [2.08, 2.94, 9.28], [2.08, 5.78, 9.48], [-0.09, 0.08, 11.75], [-4.22, 8.8, 11.67], [2.28, 2.99, 13.73], [2.13, 5.79, 13.73], [4.58, 5.99, 15.82], [-4.21, 8.8, 15.82], [2.28, 2.99, 17.91], [2.13, 5.79, 17.91], [4.58, 5.99, 20.0], [-4.21, 8.8, 20.0], [2.28, 2.99, 22.09], [2.13, 5.79, 22.09], [-0.06, 0.08, 24.09], [-4.21, 8.79, 24.13], [2.17, 2.96, 26.15], [2.22, 5.77, 26.29], [-7.88, 6.33, 28.72], [-4.34, 8.89, 28.07], [-0.02, 6.07, 7.67], [-0.21, 2.76, 7.4], [-2.24, 2.94, 9.28], [-2.24, 5.78, 9.48], [0.19, 6.08, 11.75], [-0.18, 2.79, 11.67], [-2.04, 2.99, 13.73], [-2.19, 5.79, 13.73], [0.26, 5.99, 15.82], [-0.17, 2.79, 15.82], [-2.04, 2.99, 17.91], [-2.19, 5.79, 17.91], [0.26, 5.99, 20.0], [-0.17, 2.79, 20.0], [-2.04, 2.99, 22.09], [-2.19, 5.79, 22.09], [0.27, 6.02, 24.19], [-0.22, 2.78, 24.16], [-2.32, 2.92, 26.45], [-2.28, 5.78, 26.35], [0.5, 5.94, 28.42], [-0.31, 2.81, 28.44], [-5.03, 5.94, 48.54], [-4.27, 10.13, 48.55], [-2.56, 6.54, 47.66], [-4.65, 8.04, 47.63], [-6.95, 5.04, 47.57], [-1.27, 7.91, 47.41], [-3.85, 5.16, 47.41], [-4.86, 3.54, 47.43], [-6.71, 7.28, 46.39], [-2.59, 8.8, 46.38], [-4.71, 10.3, 45.9], [-4.59, 5.77, 45.9], [-6.95, 5.04, 44.95], [-4.86, 3.54, 44.79], [-2.56, 6.54, 44.78], [-5.81, 6.53, 44.8], [-3.49, 9.54, 44.8], [-4.65, 8.04, 44.64], [-2.3, 8.82, 43.56], [-7.0, 7.26, 43.56], [-4.93, 5.75, 43.31], [-4.37, 10.32, 43.31], [-2.56, 6.54, 42.32], [-4.65, 8.04, 42.09], [-6.95, 5.04, 42.1], [-1.41, 8.04, 42.09], [-3.71, 5.04, 42.09], [-4.86, 3.54, 41.87], [-6.72, 7.39, 40.81], [-2.58, 8.69, 40.81], [-4.66, 10.19, 40.7], [-4.63, 5.89, 40.7], [-6.95, 5.04, 39.64], [-4.86, 3.54, 39.41], [-2.56, 6.54, 39.42], [-5.8, 6.54, 39.41], [-3.5, 9.54, 39.41], [-4.65, 8.04, 39.19], [-2.33, 8.89, 38.13], [-6.97, 7.19, 38.13], [-4.87, 5.69, 38.02], [-4.42, 10.39, 38.02], [-2.56, 6.54, 36.96], [-4.65, 8.04, 36.73], [-6.95, 5.04, 36.74], [-1.41, 8.04, 36.73], [-3.71, 5.04, 36.73], [-4.86, 3.54, 36.51], [-6.66, 7.32, 35.52], [-2.66, 8.77, 35.56], [-4.72, 10.27, 35.24], [-4.59, 5.81, 35.25], [-6.96, 5.05, 34.17], [-4.84, 3.53, 34.07], [-2.57, 6.54, 34.07], [-5.8, 6.57, 34.04], [-3.51, 9.51, 34.07], [-4.66, 8.05, 33.88], [-2.24, 8.74, 33.03], [-7.04, 7.32, 32.9], [-4.91, 5.88, 32.46], [-4.39, 10.23, 32.44], [-2.54, 6.55, 31.54], [-4.63, 8.04, 31.25], [-2.34, 10.98, 31.4], [-1.5, 8.14, 31.51], [-3.61, 4.96, 31.5], [3.89, 6.52, 31.28], [-6.7, 7.06, 30.2], [-2.65, 8.93, 30.43], [-0.85, 2.94, 48.54], [-0.09, 7.13, 48.55], [1.62, 3.54, 47.66], [-0.47, 5.04, 47.63], [-2.77, 2.04, 47.57], [2.91, 4.91, 47.41], [0.33, 2.16, 47.41], [-0.68, 0.53, 47.43], [-2.53, 4.28, 46.39], [1.59, 5.8, 46.38], [-0.53, 7.3, 45.9], [-0.41, 2.77, 45.9], [-2.77, 2.04, 44.95], [-0.68, 0.54, 44.79], [1.62, 3.54, 44.78], [-1.63, 3.53, 44.8], [0.69, 6.54, 44.8], [-0.47, 5.04, 44.64], [1.88, 5.82, 43.56], [-2.82, 4.26, 43.56], [-0.75, 2.75, 43.31], [-0.19, 7.32, 43.31], [1.62, 3.54, 42.32], [-0.47, 5.04, 42.09], [-2.77, 2.04, 42.1], [2.77, 5.04, 42.09], [0.47, 2.04, 42.09], [-0.68, 0.54, 41.87], [-2.54, 4.39, 40.81], [1.6, 5.69, 40.81], [-0.48, 7.19, 40.7], [-0.45, 2.89, 40.7], [-2.77, 2.04, 39.64], [-0.68, 0.54, 39.41], [1.62, 3.54, 39.42], [-1.62, 3.54, 39.41], [0.68, 6.54, 39.41], [-0.47, 5.04, 39.19], [1.85, 5.89, 38.13], [-2.79, 4.19, 38.13], [-0.7, 2.69, 38.02], [-0.24, 7.39, 38.02], [1.62, 3.54, 36.96], [-0.47, 5.04, 36.73], [-2.77, 2.04, 36.74], [2.77, 5.04, 36.73], [0.47, 2.04, 36.73], [-0.68, 0.54, 36.51], [-2.46, 4.31, 35.55], [1.53, 5.74, 35.51], [-0.54, 7.26, 35.24], [-0.39, 2.82, 35.24], [-2.76, 2.03, 34.21], [-0.7, 0.54, 34.04], [1.63, 3.54, 34.03], [-1.61, 3.55, 34.05], [0.68, 6.52, 34.01], [-0.47, 5.04, 33.85], [1.9, 5.75, 32.9], [-2.85, 4.33, 32.99], [-0.76, 2.82, 32.43], [-0.15, 7.24, 32.4], [1.64, 3.52, 31.44], [-0.52, 5.0, 31.31], [-2.76, 2.09, 31.15], [2.66, 5.12, 31.41], [0.55, 1.94, 31.4], [-4.86, 3.58, 31.41], [-2.47, 4.23, 30.37], [1.53, 5.89, 30.14]], "largest_force_eV_per_A": 0.025}, "notes_on_the_results": {"warnings": ["PrAlO₃'s bare levels, and so the dipole, are those of its partly filled plane, and may be far from a real surface's. So may the line-up, where the crystals hardly bond.", "The comparison with measurements had no search of the whole zone, and took every spin–orbit shift from r²SCAN, so it doesn't test how the edges of GeTe are found here."]}, "run_times": ["structure search with the learned potential PET-MAD and D3 (206 atoms): 687 s on 16 vCPUs (AMD EPYC).", "r²SCAN+rVV10 potentials and edges of a bulk crystal in our DFT code, 2 runs (2 to 10 atoms): 10 to 11 s each on 16 vCPUs (AMD EPYC).", "HSE06 band edges of a bulk crystal in our DFT code (2 atoms): 11 s on 16 vCPUs (AMD EPYC).", "HSE06 band edges of a bulk crystal in our DFT code (10 atoms): 59 s on 16 vCPUs (AMD EPYC).", "r²SCAN+rVV10 relaxation of a slab in our DFT code, 5 runs (66 to 206 atoms): 55 to 1,296 s each on 16 vCPUs (Intel Xeon).", "r²SCAN+rVV10 single point of a slab in our DFT code, 5 runs (66 to 206 atoms): 45 to 582 s each on 16 vCPUs (Intel Xeon).", "HSE06 band edges of GeTe, at listed points and over the zone, in our DFT code (2 atoms): 11 s on 16 vCPUs (AMD EPYC).", "HSE06 band edges of GeTe over the zone, without and with spin–orbit coupling, each started from r²SCAN, in our DFT code (2 atoms): 110 s on 16 vCPUs (Intel Xeon).", "HSE06 band edges of PrAlO₃, at listed points and over the zone, in our DFT code (10 atoms): 12 s on 16 vCPUs (Intel Xeon)."]}